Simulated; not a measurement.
{"series": "Wet etching by HF₂⁻ with NH₄⁺, with 3 further water molecules: Si–H, with H or OH on the centre", "what_changes": "the number of OH groups on the centre", "about": "These values are gathered from the members' own records, and the series may have further members that aren't given here. A pair of members is compared in the methods that have both. The methods disagree on it if two put it in opposite orders, each by more than any stated margin, and it's otherwise too close to tell if one is within that margin. Signs are counted likewise. A percentage is null where the mean size is within the margin. Agreement between methods doesn't show that they're right.", "quantities": [{"quantity": "the free-energy barrier at 25 °C, in kJ/mol, as the largest rise from the separate reactants, their complex or an intermediate", "methods_and_checks": ["Each cluster is a free molecule, whose name gives the bond that breaks after a dash, or as atoms 1 and 2 of its SMILES, and one step's rate isn't a film's etch rate. The functionals' values are def2-TZVPD single points by PySCF 2.15.1, in SMD water unless another continuum is named, on B3LYP-D4's structures, which a learned potential proposed, and with B3LYP-D4's vibrations. Any CCSD(T) is Psi4 1.11's DLPNO, with MP2's correction to the basis limit and ωB97M-V's solvation. The separate reactants are the cluster alone, and the etchant with its waters, each at 1 mol/L but for water, which is pure. Every method's barrier is along the path whose top is the lowest found by ωB97M-V, though it may start from a minimum beside that path, and every method's highest free energy is on that same path, which needn't be the lowest by the other methods. These calculations missed their check against measurements. ωB97M-V's barriers are 13 kJ/mol (17%) off on average for molecules in water, and order 49 of 53 clearly different pairs rightly, but its differences are about as far off as the measured ones are large. Against films' etch rates it's 27 kJ/mol (30%) off for Si, Ge and their compounds, and 44 (54%) too low for metals' oxides. It orders only 24 of 35 clear pairs of films rightly, and wrongly makes nitride faster than silica in dilute HF, and Ge slower than Si in H₂O₂.", "The etchant's parts start together, and the cost of bringing them together from a dilute bath is left out."], "members": [{"member": "SiH₃–H", "note": "Associative. Its zero leaves out the coming together of HF₂⁻ and NH₄⁺ from a dilute bath, whose free energy is +11 kJ/mol by ωB97M-V at 1 mol/L, from three waters round each.", "ωB97M-V": 71.8, "PBE0-D3(BJ)": 68.0, "r²SCAN-D4": 67.1, "LC-ωPBE-D3(BJ)": 73.8, "CCSD(T)": 80.4, "ωB97M-V in C-PCM": 76.2}, {"member": "Si(OH)₃–H", "note": "Associative. Its zero leaves out the coming together of HF₂⁻ and NH₄⁺ from a dilute bath, whose free energy is +11 kJ/mol by ωB97M-V at 1 mol/L, from three waters round each.", "ωB97M-V": 60.9, "PBE0-D3(BJ)": 56.7, "r²SCAN-D4": 48.4, "LC-ωPBE-D3(BJ)": 67.7, "CCSD(T)": 65.8, "ωB97M-V in C-PCM": 60.9}], "agreement": {"margin": 4.0, "all methods": {"on_each_member's_sign": {"agree": 2, "disagree": 0}, "on_each_pair's_order": {"agree": 1, "disagree": 0}}, "PBE0-D3(BJ) against ωB97M-V": {"on_each_member's_sign": {"agree": 2, "disagree": 0}, "on_each_pair's_order": {"agree": 1, "disagree": 0}, "mean_difference": -4.0, "mean_absolute_difference_as_percent_of_the_mean_size": 6.0, "mean_absolute_difference_in_changes_between_members_as_percent_of_their_mean_size": 3.7}, "r²SCAN-D4 against ωB97M-V": {"on_each_member's_sign": {"agree": 2, "disagree": 0}, "on_each_pair's_order": {"agree": 1, "disagree": 0}, "mean_difference": -8.6, "mean_absolute_difference_as_percent_of_the_mean_size": 13.0, "mean_absolute_difference_in_changes_between_members_as_percent_of_their_mean_size": 71.6}, "LC-ωPBE-D3(BJ) against ωB97M-V": {"on_each_member's_sign": {"agree": 2, "disagree": 0}, "on_each_pair's_order": {"agree": 1, "disagree": 0}, "mean_difference": 4.4, "mean_absolute_difference_as_percent_of_the_mean_size": 6.6, "mean_absolute_difference_in_changes_between_members_as_percent_of_their_mean_size": 44.0}, "CCSD(T) against ωB97M-V": {"on_each_member's_sign": {"agree": 2, "disagree": 0}, "on_each_pair's_order": {"agree": 1, "disagree": 0}, "mean_difference": 6.75, "mean_absolute_difference_as_percent_of_the_mean_size": 10.2, "mean_absolute_difference_in_changes_between_members_as_percent_of_their_mean_size": 33.9}, "ωB97M-V in C-PCM against ωB97M-V": {"on_each_member's_sign": {"agree": 2, "disagree": 0}, "on_each_pair's_order": {"agree": 1, "disagree": 0}, "mean_difference": 2.2, "mean_absolute_difference_as_percent_of_the_mean_size": 3.3, "mean_absolute_difference_in_changes_between_members_as_percent_of_their_mean_size": 40.4}}}, {"quantity": "the path's highest free energy above the separate reactants at 25 °C, in kJ/mol", "methods_and_checks": ["Each cluster is a free molecule, whose name gives the bond that breaks after a dash, or as atoms 1 and 2 of its SMILES, and one step's rate isn't a film's etch rate. The functionals' values are def2-TZVPD single points by PySCF 2.15.1, in SMD water unless another continuum is named, on B3LYP-D4's structures, which a learned potential proposed, and with B3LYP-D4's vibrations. Any CCSD(T) is Psi4 1.11's DLPNO, with MP2's correction to the basis limit and ωB97M-V's solvation. The separate reactants are the cluster alone, and the etchant with its waters, each at 1 mol/L but for water, which is pure. Every method's barrier is along the path whose top is the lowest found by ωB97M-V, though it may start from a minimum beside that path, and every method's highest free energy is on that same path, which needn't be the lowest by the other methods. These calculations missed their check against measurements. ωB97M-V's barriers are 13 kJ/mol (17%) off on average for molecules in water, and order 49 of 53 clearly different pairs rightly, but its differences are about as far off as the measured ones are large. Against films' etch rates it's 27 kJ/mol (30%) off for Si, Ge and their compounds, and 44 (54%) too low for metals' oxides. It orders only 24 of 35 clear pairs of films rightly, and wrongly makes nitride faster than silica in dilute HF, and Ge slower than Si in H₂O₂.", "The etchant's parts start together, and the cost of bringing them together from a dilute bath is left out."], "members": [{"member": "SiH₃–H", "ωB97M-V": 71.8, "PBE0-D3(BJ)": 68.0, "r²SCAN-D4": 67.1, "LC-ωPBE-D3(BJ)": 73.8, "CCSD(T)": 80.4, "ωB97M-V in C-PCM": 76.2}, {"member": "Si(OH)₃–H", "ωB97M-V": 60.9, "PBE0-D3(BJ)": 56.7, "r²SCAN-D4": 47.7, "LC-ωPBE-D3(BJ)": 67.7, "CCSD(T)": 65.8, "ωB97M-V in C-PCM": 60.9}], "agreement": {"margin": 4.0, "all methods": {"on_each_member's_sign": {"agree": 2, "disagree": 0}, "on_each_pair's_order": {"agree": 1, "disagree": 0}}, "PBE0-D3(BJ) against ωB97M-V": {"on_each_member's_sign": {"agree": 2, "disagree": 0}, "on_each_pair's_order": {"agree": 1, "disagree": 0}, "mean_difference": -4.0, "mean_absolute_difference_as_percent_of_the_mean_size": 6.0, "mean_absolute_difference_in_changes_between_members_as_percent_of_their_mean_size": 3.7}, "r²SCAN-D4 against ωB97M-V": {"on_each_member's_sign": {"agree": 2, "disagree": 0}, "on_each_pair's_order": {"agree": 1, "disagree": 0}, "mean_difference": -8.95, "mean_absolute_difference_as_percent_of_the_mean_size": 13.5, "mean_absolute_difference_in_changes_between_members_as_percent_of_their_mean_size": 78.0}, "LC-ωPBE-D3(BJ) against ωB97M-V": {"on_each_member's_sign": {"agree": 2, "disagree": 0}, "on_each_pair's_order": {"agree": 1, "disagree": 0}, "mean_difference": 4.4, "mean_absolute_difference_as_percent_of_the_mean_size": 6.6, "mean_absolute_difference_in_changes_between_members_as_percent_of_their_mean_size": 44.0}, "CCSD(T) against ωB97M-V": {"on_each_member's_sign": {"agree": 2, "disagree": 0}, "on_each_pair's_order": {"agree": 1, "disagree": 0}, "mean_difference": 6.75, "mean_absolute_difference_as_percent_of_the_mean_size": 10.2, "mean_absolute_difference_in_changes_between_members_as_percent_of_their_mean_size": 33.9}, "ωB97M-V in C-PCM against ωB97M-V": {"on_each_member's_sign": {"agree": 2, "disagree": 0}, "on_each_pair's_order": {"agree": 1, "disagree": 0}, "mean_difference": 2.2, "mean_absolute_difference_as_percent_of_the_mean_size": 3.3, "mean_absolute_difference_in_changes_between_members_as_percent_of_their_mean_size": 40.4}}}]}